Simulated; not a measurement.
{"series": "Adsorption of fluorinating gases on bare α-quartz SiO₂(0001), closed by siloxane bridges", "what_changes": "the gas", "about": "These values are gathered from the members' own records, and the series may have further members that aren't given here. A pair of members is compared in the methods that have both. The methods disagree on it if two put it in opposite orders, each by more than any stated margin, and it's otherwise too close to tell if one is within that margin. Signs are counted likewise. A percentage is null where the mean size is within the margin. Agreement between methods doesn't show that they're right.", "quantities": [{"quantity": "adsorption energy, in eV", "methods_and_checks": ["Plane-wave PAW DFT, with one adsorbate in a periodic slab's cell. A learned potential proposed the poses, r²SCAN+rVV10 relaxed the best, and the other functionals took its lowest structure, which they relaxed again on metals and left as it was elsewhere, so another form may be lower in them. Each value is for the lowest structure found in which the adsorbate stays whole, counted from the clean slab and the free adsorbate, and is negative for binding. A member that reacted in every start, or in effect in its lowest structure, is missing. Reactions weren't searched for and no barrier was calculated, so a member with no remark on a lower product may be only metastable too. Members can also differ in their cell, as each one's coverage shows, and unlike surfaces in their slab's thickness and in how fully they're ended."], "members": [{"member": "HF", "note": "0.7 per nm²; hydrogen-bonded; its class is unchecked against measurements", "r²SCAN+rVV10": -0.26, "rev-vdW-DF2": -0.22, "RPBE-D3": -0.22, "HSE06-D3": -0.22, "ωB97M-V": -0.23}, {"member": "F2", "note": "0.7 per nm²; no bond to the surface; its class is unchecked against measurements", "r²SCAN+rVV10": -0.13, "rev-vdW-DF2": -0.09, "RPBE-D3": -0.06, "HSE06-D3": -0.06, "ωB97M-V": -0.1}, {"member": "NF3", "note": "0.7 per nm²; no bond to the surface; its class is unchecked against measurements", "r²SCAN+rVV10": -0.2, "rev-vdW-DF2": -0.14, "RPBE-D3": -0.1, "HSE06-D3": -0.12, "ωB97M-V": -0.18}, {"member": "SF6", "note": "0.7 per nm²; no bond to the surface; its class is unchecked against measurements", "r²SCAN+rVV10": -0.24, "rev-vdW-DF2": -0.18, "RPBE-D3": -0.19, "HSE06-D3": -0.22, "ωB97M-V": -0.24}, {"member": "ClF3", "note": "0.7 per nm²; no bond to the surface; its class is unchecked against measurements", "r²SCAN+rVV10": -0.35, "rev-vdW-DF2": -0.28, "RPBE-D3": -0.25, "HSE06-D3": -0.29, "ωB97M-V": -0.32}, {"member": "XeF2", "note": "0.7 per nm²; no bond to the surface; its class is unchecked against measurements", "r²SCAN+rVV10": -0.34, "rev-vdW-DF2": -0.27, "RPBE-D3": -0.28, "HSE06-D3": -0.35, "ωB97M-V": -0.35}], "agreement": {"margin": 0.05, "all methods": {"on_each_member's_sign": {"agree": 6, "disagree": 0}, "on_each_pair's_order": {"agree": 8, "disagree": 0, "too_close_to_tell": 7}}, "rev-vdW-DF2 against r²SCAN+rVV10": {"on_each_member's_sign": {"agree": 6, "disagree": 0}, "on_each_pair's_order": {"agree": 10, "disagree": 0, "too_close_to_tell": 5}, "mean_difference": 0.0567, "mean_absolute_difference_as_percent_of_the_mean_size": 22.4, "mean_absolute_difference_in_changes_between_members_as_percent_of_their_mean_size": 15.6}, "RPBE-D3 against r²SCAN+rVV10": {"on_each_member's_sign": {"agree": 6, "disagree": 0}, "on_each_pair's_order": {"agree": 10, "disagree": 0, "too_close_to_tell": 5}, "mean_difference": 0.07, "mean_absolute_difference_as_percent_of_the_mean_size": 27.6, "mean_absolute_difference_in_changes_between_members_as_percent_of_their_mean_size": 29.9}, "HSE06-D3 against r²SCAN+rVV10": {"on_each_member's_sign": {"agree": 6, "disagree": 0}, "on_each_pair's_order": {"agree": 12, "disagree": 0, "too_close_to_tell": 3}, "mean_difference": 0.0433, "mean_absolute_difference_as_percent_of_the_mean_size": 18.4, "mean_absolute_difference_in_changes_between_members_as_percent_of_their_mean_size": 40.3}, "ωB97M-V against r²SCAN+rVV10": {"on_each_member's_sign": {"agree": 6, "disagree": 0}, "on_each_pair's_order": {"agree": 11, "disagree": 0, "too_close_to_tell": 4}, "mean_difference": 0.0167, "mean_absolute_difference_as_percent_of_the_mean_size": 7.9, "mean_absolute_difference_in_changes_between_members_as_percent_of_their_mean_size": 19.5}}}]}